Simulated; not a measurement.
{"series": "Paramagnetic pairs with Li on a site of Zn in wurtzite ZnO, at the charge -1", "what_changes": "its partner (a small v is a vacancy)", "about": "These values are gathered from the members' own records, and the series may have further members that aren't given here. A pair of members is compared in the methods that have both. The methods disagree on it if two put it in opposite orders, each by more than any stated margin, and it's otherwise too close to tell if one is within that margin. Signs are counted likewise. A percentage is null where the mean size is within the margin. Agreement between methods doesn't show that they're right.", "quantities": [{"quantity": "the principal hyperfine coupling of ¹⁷O, for the shell and along the axis where it's largest in HSE06, in MHz", "methods_and_checks": ["These are calculated by DFT in VASP, in HSE06, a dielectric-dependent PBE0, r²SCAN and PBEsol, all at HSE06's static structure, with no spin–orbit coupling. Even in the hybrids, a small isotropic part can be off by tens of per cent or more for that reason, as each record's tests on radicals show. Each cell has one k-point. For the same spin density a coupling goes as 1/S. Against measured couplings, HSE06's median error in size was 7% for nuclei other than transition-metal guests' own, which passed our check, and 39% for those, which missed it: d³ and d⁵ ions were too small, and the d⁷ and d⁸ ions of Co, Ni and Cu too large."], "members": [{"member": "Ag_Zn, S = 1/2", "HSE06": -112.0, "DD-PBE0": -109.0, "r²SCAN": -108.0, "PBEsol": -72.8}, {"member": "Cu_Zn, S = 1/2", "note": "the PAW file's error in its metal's a is large", "HSE06": -72.9, "DD-PBE0": -74.2, "r²SCAN": -91.1, "PBEsol": -75.1}, {"member": "Li_Zn, S = 1/2", "HSE06": -300.0, "DD-PBE0": -296.0, "r²SCAN": -256.0, "PBEsol": -140.0}, {"member": "N_O, S = 1/2", "HSE06": -20.0, "DD-PBE0": -20.1, "r²SCAN": -22.0, "PBEsol": -23.0}, {"member": "Na_Zn, S = 1/2", "HSE06": -298.0, "DD-PBE0": -292.0, "r²SCAN": -220.0, "PBEsol": -124.0}, {"member": "v_Zn, S = 1", "HSE06": -158.0, "DD-PBE0": -157.0, "r²SCAN": -165.0, "PBEsol": -92.0}], "agreement": {"margin": 1.0, "all methods": {"on_each_member's_sign": {"agree": 6, "disagree": 0}, "on_each_pair's_order": {"agree": 14, "disagree": 1}}, "DD-PBE0 against HSE06": {"on_each_member's_sign": {"agree": 6, "disagree": 0}, "on_each_pair's_order": {"agree": 15, "disagree": 0}, "mean_difference": 2.1, "mean_absolute_difference_as_percent_of_the_mean_size": 1.6, "mean_absolute_difference_in_changes_between_members_as_percent_of_their_mean_size": 2.4}, "r²SCAN against HSE06": {"on_each_member's_sign": {"agree": 6, "disagree": 0}, "on_each_pair's_order": {"agree": 15, "disagree": 0}, "mean_difference": 16.5, "mean_absolute_difference_as_percent_of_the_mean_size": 15.9, "mean_absolute_difference_in_changes_between_members_as_percent_of_their_mean_size": 30.2}, "PBEsol against HSE06": {"on_each_member's_sign": {"agree": 6, "disagree": 0}, "on_each_pair's_order": {"agree": 14, "disagree": 1}, "mean_difference": 72.3, "mean_absolute_difference_as_percent_of_the_mean_size": 46.2, "mean_absolute_difference_in_changes_between_members_as_percent_of_their_mean_size": 65.9}}}, {"quantity": "the principal hyperfine coupling of ⁶⁷Zn, for the shell and along the axis where it's largest in HSE06, in MHz", "methods_and_checks": ["These are calculated by DFT in VASP, in HSE06, a dielectric-dependent PBE0, r²SCAN and PBEsol, all at HSE06's static structure, with no spin–orbit coupling. Even in the hybrids, a small isotropic part can be off by tens of per cent or more for that reason, as each record's tests on radicals show. Each cell has one k-point. For the same spin density a coupling goes as 1/S. Against measured couplings, HSE06's median error in size was 7% for nuclei other than transition-metal guests' own, which passed our check, and 39% for those, which missed it: d³ and d⁵ ions were too small, and the d⁷ and d⁸ ions of Co, Ni and Cu too large."], "members": [{"member": "Ag_Zn, S = 1/2", "HSE06": -8.39, "DD-PBE0": -8.31, "r²SCAN": -9.25, "PBEsol": -7.88}, {"member": "Cu_Zn, S = 1/2", "note": "the PAW file's error in its metal's a is large. In PBEsol this coupling differs between the one k-point and a mesh by 14% of the larger.", "HSE06": -3.5, "DD-PBE0": -3.6, "r²SCAN": -5.95, "PBEsol": -7.63}, {"member": "Li_Zn, S = 1/2", "HSE06": -23.9, "DD-PBE0": -24.1, "r²SCAN": -26.7, "PBEsol": -21.1}, {"member": "N_O, S = 1/2", "HSE06": -30.3, "DD-PBE0": -30.0, "r²SCAN": -34.2, "PBEsol": -30.4}, {"member": "Na_Zn, S = 1/2", "HSE06": -22.6, "DD-PBE0": -22.8, "r²SCAN": -24.0, "PBEsol": -18.4}, {"member": "v_Zn, S = 1", "HSE06": -12.1, "DD-PBE0": -12.1, "r²SCAN": -14.3, "PBEsol": -13.3}], "agreement": {"margin": 1.0, "all methods": {"on_each_member's_sign": {"agree": 6, "disagree": 0}, "on_each_pair's_order": {"agree": 14, "disagree": 0, "too_close_to_tell": 1}}, "DD-PBE0 against HSE06": {"on_each_member's_sign": {"agree": 6, "disagree": 0}, "on_each_pair's_order": {"agree": 15, "disagree": 0}, "mean_difference": -0.02, "mean_absolute_difference_as_percent_of_the_mean_size": 0.9, "mean_absolute_difference_in_changes_between_members_as_percent_of_their_mean_size": 1.8}, "r²SCAN against HSE06": {"on_each_member's_sign": {"agree": 6, "disagree": 0}, "on_each_pair's_order": {"agree": 15, "disagree": 0}, "mean_difference": -2.27, "mean_absolute_difference_as_percent_of_the_mean_size": 13.5, "mean_absolute_difference_in_changes_between_members_as_percent_of_their_mean_size": 10.3}, "PBEsol against HSE06": {"on_each_member's_sign": {"agree": 6, "disagree": 0}, "on_each_pair's_order": {"agree": 14, "disagree": 0, "too_close_to_tell": 1}, "mean_difference": 0.347, "mean_absolute_difference_as_percent_of_the_mean_size": 12.8, "mean_absolute_difference_in_changes_between_members_as_percent_of_their_mean_size": 28.4}}}]}